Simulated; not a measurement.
{"material": "R3m BaTiO₃(11-20) on P6₁ In₂Se₃(10-10)", "family": "junctions of semiconductors and insulators", "design": {"substrate": "In2Se3", "film": "BaTiO3 R3m", "fit": 1}, "method": "One abrupt interface between two stoichiometric slabs in vacuum, at 0 K, with the film strained to the substrate. Indices are on the axes of each space group's standard setting. Each crystal was relaxed beforehand in r²SCAN+rVV10 in VASP. The learned potential PET-MAD ranked its faces and endings, and with D3 chose the arrangement, and but for magnetic metals and some other magnets set the film's thinning and inner displacements and each slab's far face, which DFT holds as they are. r²SCAN+rVV10 in our DFT code (PAW, 480 eV, dipole correction) relaxed up to 6 Å on each side of the interface, and the same atoms of each slab alone, for up to three pairs of endings. The values are those of the pair with the highest work of separation less the cost of its two cuts, which is the potential's less what the bare slabs gain in DFT. Band edges are those of the unstrained bulk crystals in HSE06, plus any spin–orbit shift from r²SCAN in VASP, lined up by the atoms' potentials in each slab's middle, and followed to the interface along any field there.", "check_against_measurements": {"summary": "The valence offsets were compared with published measurements on 103 pairs, whatever face was measured, and the conduction offsets on 40, many of them derived from measured gaps. They were 0.91 and 0.93 eV off (root mean square). Half of the valence offsets were within 0.38 eV, but 19 missed by over 1 eV, and the worst by 3.9 eV. Sorted afterwards, those with a face that is said to be made neutral by a partly filled plane, or with a warning of a field, did no better than predicting no change, and those with a gap of over 6 eV were about 1.2 eV off. The work and the dipole are unchecked. About a fifth of the library was added after this comparison: most of its magnets, ordered alloys and semimetals, every crystal of over 24 atoms, and those with Pr, Nd or a noble gas.", "properties": {"valence offset": {"bar": "missed, with a mean error in a change of 0.92 eV, against a bar of 0.35 and 1.76 for predicting no change", "least_change_taken_as_resolved": "0.95 eV"}, "conduction offset": {"bar": "missed, with a mean error in a change of 0.70 eV, against a bar of 0.35 and 1.42 for predicting no change", "least_change_taken_as_resolved": "0.95 eV"}}}, "warnings": ["Only those faces of In₂Se₃ that have small cells were tried, so it may have one of lower energy.", "Nothing tests how far the two crystals would react in time, or whether this interface could be grown. Other faces, endings or oxygen contents can give very different values."], "caution": "Some of these results are doubtful; see the notes after them.", "substrate": {"formula": "In2Se3", "space_group": "P6_1", "lattice_lengths_A": [7.203, 7.203, 19.316], "face": "(10-10)", "cells_in_the_ending": 1, "outer_planes_before_relaxing": "In₂Se₄, In₂Se₂ at 0.4 Å, Se₃ at 2.0 Å, In₄Se at 2.3 Å", "on_the_relaxed_bare_face": "each element's outermost atom lies at a depth of 0.0 Å for Se and 1.0 Å for In", "hse06_gap_eV": 1.86, "r2scan_rvv10_gap_without_spin_orbit_coupling_eV": 1.48, "spin_orbit_coupling_included": true, "bare_ionisation_energy_eV": 6.36, "bare_electron_affinity_eV": 4.5}, "film": {"formula": "BaTiO3", "space_group": "R3m", "lattice_lengths_A": [5.654, 5.654, 6.944], "face": "(11-20)", "cells_in_the_ending": 1, "outer_planes_before_relaxing": "O, BaTiO at 1.4 Å, O₂ at 2.8 Å (the cut goes through a plane of O₂, and leaves it partly filled, with O)", "on_the_relaxed_bare_face": "each element's outermost atom lies at a depth of 0.0 Å for O, 1.0 Å for Ba and 1.2 Å for Ti", "note": "The lattice lengths are the unstrained crystal's, and the bare levels the strained film's.", "hse06_gap_eV": 3.67, "r2scan_rvv10_gap_without_spin_orbit_coupling_eV": 2.6, "spin_orbit_coupling_included": true, "bare_ionisation_energy_eV": 7.01, "bare_electron_affinity_eV": 3.34}, "fit": "6 cells of BaTiO₃(11-20) on 1 of In₂Se₃(10-10), with [0001] along [1-210], in 139.1 Å² and 330 atoms; the film is strained by +3.7% and −1.4% in the plane and +0.3% along its normal", "values": {"valence_offset_eV": -1.97, "conduction_offset_eV": -0.17, "work_of_separation_J_per_m2": 0.67, "shortest_distance_across_A": 2.1, "interface_dipole_eV": -1.33, "alignment": "staggered (type II), with the lower conduction edge in BaTiO₃ and the higher valence edge in In₂Se₃"}, "standard_errors": {}, "definitions": {"valence_offset_eV": "The film's valence edge less the substrate's.", "conduction_offset_eV": "The film's conduction edge less the substrate's.", "work_of_separation_J_per_m2": "The energy to part the interface into two relaxed slabs, with the film still strained.", "shortest_distance_across_A": "The shortest distance between an atom of the substrate and one of the film.", "interface_dipole_eV": "How far joining raises the film's levels against the substrate's, from where a common vacuum level puts them."}, "search": ["the learned potential PET-MAD, with D3's dispersion, relaxed 64 placings of 2 pairs of endings, and has a work of separation of 0.69 J/m² for this one", "In₂Se₃ ends, before relaxing and in one cell of its face, in In₂Se₄, In₂Se₂ at 0.4 Å, Se₃ at 2.0 Å, In₄Se at 2.3 Å", "BaTiO₃ ends, before relaxing and in one cell of its face, in O, BaTiO at 1.4 Å, O₂ at 2.8 Å (the cut goes through a plane of O₂, and leaves it partly filled, with O)"], "other_endings": [], "bonding": "shortest distance across 2.10 Å (O–In, the film's atom first); contacts within 1.17 times their covalent radii and 0.7 Å of both atoms' shortest: O–In 2.9 per nm² at 2.10–2.16 Å, Ba–Se 5.7 per nm² at 3.17–3.58 Å", "structure": {"cell_A": [[7.203, 0.0, 0.0], [0.0, 19.316, 0.0], [0.0, 0.0, 60.48]], "symbols": "Se Se Se In Se In In In Se Se Se Se Se In In In In Se Se Se Se Se In In In Se In Se Se Se Se Se Se In Se In In In Se Se Se Se Se In In In In Se Se Se Se Se In In In Se In Se Se Se Se Se Se In Se In In In Se Se Se Se Se In In In In Se Se Se Se Se In In In Se In Se Se Se Se Se Se In Se In In In Se Se Se Se Se In In In In Se Se Se Se Se In In In Se In Se Se Se O Ba Ti O O O Ba Ti O O O Ba Ti O O O Ba Ti O O O Ba Ti O O O Ba Ti O O O Ba Ti O O O Ba Ti O O O Ba Ti O O O Ba Ti O O O Ba Ti O O O Ba Ti O O O Ba Ti O O O Ba Ti O O O Ba Ti O O O Ba Ti O O O Ba Ti O O O Ba Ti O O O Ba Ti O O O Ba Ti O O O Ba Ti O O O Ba Ti O O O Ba Ti O O O Ba Ti O O O Ba Ti O O O Ba Ti O O O Ba Ti O O O Ba Ti O O O Ba Ti O O O Ba Ti O O O Ba Ti O O O Ba Ti O O O Ba Ti O O O Ba Ti O O O Ba Ti O O O Ba Ti O O O Ba Ti O O O Ba Ti O O O Ba Ti O O O Ba Ti O O O Ba Ti O O O Ba Ti O O", "substrate_atoms": 120, "positions_from_the_learned_potential_A": [[2.48, 18.68, 8.33], [4.63, 10.37, 8.19], [2.42, 6.29, 8.2], [2.98, 3.97, 8.86], [5.3, 15.63, 8.49], [4.66, 0.6, 8.93], [4.36, 12.81, 8.91], [2.75, 16.02, 9.02], [5.07, 2.86, 7.93], [2.02, 13.69, 8.33], [5.8, 6.84, 10.1], [1.23, 9.59, 10.28], [1.25, 2.77, 10.34], [1.19, 6.95, 10.36], [5.76, 9.68, 10.37], [1.43, 19.25, 10.74], [6.25, 16.29, 10.74], [6.12, 12.7, 10.86], [5.99, 19.05, 10.89], [1.54, 16.51, 11.31], [5.13, 3.63, 12.3], [2.16, 12.81, 12.47], [4.76, 6.54, 12.47], [2.56, 3.28, 12.58], [2.27, 10.16, 12.59], [2.17, 6.09, 12.63], [4.66, 13.39, 12.79], [4.6, 16.05, 12.74], [2.92, 0.42, 12.81], [4.71, 9.37, 12.79], [6.08, 18.99, 14.56], [0.73, 10.05, 14.67], [6.27, 6.39, 14.68], [6.08, 3.75, 14.7], [1.41, 15.77, 14.73], [1.29, 0.53, 14.8], [1.05, 12.89, 14.88], [6.03, 16.11, 14.95], [1.4, 3.17, 14.95], [5.69, 13.27, 15.12], [2.24, 6.83, 16.38], [4.87, 9.61, 16.57], [4.67, 2.9, 16.67], [4.79, 6.97, 16.74], [2.23, 9.67, 16.77], [4.98, 0.01, 16.91], [2.41, 16.63, 16.93], [2.53, 12.55, 17.0], [2.33, 19.27, 17.11], [4.96, 16.49, 17.29], [1.51, 3.61, 18.55], [5.8, 12.83, 18.72], [1.17, 6.45, 18.73], [6.15, 3.23, 18.8], [5.92, 10.19, 18.88], [5.79, 6.12, 18.95], [1.12, 13.41, 18.97], [0.93, 16.05, 18.99], [6.48, 0.39, 19.01], [1.12, 9.34, 19.12], [2.48, 18.99, 20.8], [4.33, 10.05, 20.91], [2.67, 6.39, 20.92], [2.48, 3.75, 20.94], [5.01, 15.77, 20.96], [4.89, 0.53, 21.04], [4.65, 12.89, 21.11], [2.43, 16.11, 21.18], [5.0, 3.17, 21.19], [2.09, 13.27, 21.36], [5.84, 6.83, 22.62], [1.27, 9.61, 22.81], [1.07, 2.9, 22.91], [1.19, 6.97, 22.98], [5.83, 9.67, 23.01], [1.38, 0.01, 23.15], [6.01, 16.63, 23.17], [6.14, 12.55, 23.24], [5.93, 19.27, 23.35], [1.36, 16.49, 23.53], [5.12, 3.61, 24.79], [2.2, 12.83, 24.96], [4.77, 6.45, 24.97], [2.55, 3.23, 25.04], [2.31, 10.19, 25.12], [2.19, 6.12, 25.19], [4.72, 13.41, 25.21], [4.53, 16.05, 25.23], [2.87, 0.39, 25.24], [4.73, 9.34, 25.35], [6.21, 18.89, 26.91], [0.61, 10.06, 27.05], [6.18, 6.42, 27.21], [6.12, 3.78, 27.17], [1.42, 15.71, 27.13], [1.34, 0.56, 27.3], [0.97, 12.86, 27.31], [6.06, 16.07, 27.4], [1.45, 3.19, 27.41], [5.62, 13.27, 27.61], [2.15, 6.94, 28.98], [4.54, 9.75, 29.05], [5.05, 2.8, 29.28], [4.74, 7.1, 29.29], [1.89, 9.67, 29.29], [5.16, 19.3, 29.25], [2.32, 16.62, 29.36], [2.04, 12.51, 29.66], [2.56, 19.26, 29.51], [4.87, 16.42, 29.72], [2.15, 3.58, 30.96], [4.95, 13.16, 31.41], [1.23, 5.98, 31.2], [6.99, 2.63, 31.05], [5.37, 10.58, 31.34], [5.8, 5.91, 31.31], [0.28, 13.53, 31.23], [0.81, 16.04, 31.36], [6.97, 0.04, 31.08], [0.5, 9.41, 31.48], [4.98, 19.18, 52.55], [0.17, 0.7, 51.5], [4.03, 0.63, 51.33], [4.83, 2.38, 51.4], [4.9, 19.26, 49.9], [2.41, 1.58, 50.05], [5.01, 2.35, 48.54], [1.52, 2.33, 48.6], [0.09, 0.7, 48.6], [2.48, 1.55, 47.18], [4.88, 19.26, 47.14], [0.22, 0.71, 45.74], [3.92, 0.7, 45.74], [4.9, 2.31, 45.74], [4.88, 19.26, 44.35], [2.48, 1.55, 44.3], [5.02, 2.32, 42.91], [1.52, 2.31, 42.91], [0.1, 0.7, 42.91], [2.48, 1.55, 41.51], [4.88, 19.26, 41.47], [0.22, 0.71, 40.07], [3.92, 0.7, 40.07], [4.9, 2.31, 40.07], [4.87, 19.25, 38.72], [2.48, 1.55, 38.58], [4.97, 2.31, 37.3], [1.47, 2.29, 37.22], [0.08, 0.73, 37.24], [2.31, 1.56, 35.75], [4.88, 19.28, 35.97], [0.05, 0.67, 34.35], [3.91, 0.62, 34.59], [4.65, 2.39, 34.55], [4.75, 19.25, 33.26], [0.18, 3.08, 52.55], [2.57, 3.91, 51.5], [6.43, 3.85, 51.33], [0.03, 5.6, 51.4], [0.1, 3.16, 49.9], [4.81, 4.8, 50.05], [0.21, 5.57, 48.54], [3.92, 5.55, 48.6], [2.49, 3.92, 48.6], [4.88, 4.77, 47.18], [0.08, 3.16, 47.14], [2.62, 3.93, 45.74], [6.32, 3.92, 45.74], [0.1, 5.53, 45.74], [0.08, 3.16, 44.35], [4.88, 4.77, 44.3], [0.22, 5.54, 42.91], [3.92, 5.53, 42.91], [2.5, 3.92, 42.91], [4.88, 4.77, 41.51], [0.08, 3.16, 41.47], [2.62, 3.93, 40.07], [6.32, 3.92, 40.07], [0.1, 5.53, 40.07], [0.07, 3.16, 38.69], [4.87, 4.76, 38.56], [0.17, 5.52, 37.27], [3.87, 5.52, 37.2], [2.44, 3.93, 37.21], [4.73, 4.81, 35.7], [0.01, 3.14, 35.84], [2.43, 3.91, 34.28], [6.19, 3.89, 34.56], [7.09, 5.54, 34.46], [6.87, 3.06, 33.11], [4.98, 9.52, 52.55], [0.17, 10.35, 51.5], [4.03, 10.29, 51.33], [4.83, 12.04, 51.4], [4.9, 9.6, 49.9], [2.41, 11.24, 50.05], [5.01, 12.01, 48.54], [1.52, 11.99, 48.6], [0.09, 10.36, 48.6], [2.48, 11.21, 47.18], [4.88, 9.6, 47.14], [0.22, 10.37, 45.74], [3.92, 10.36, 45.74], [4.9, 11.97, 45.74], [4.88, 9.6, 44.35], [2.48, 11.21, 44.3], [5.02, 11.98, 42.91], [1.52, 11.97, 42.91], [0.1, 10.36, 42.91], [2.48, 11.21, 41.51], [4.88, 9.6, 41.47], [0.22, 10.37, 40.07], [3.92, 10.36, 40.07], [4.9, 11.97, 40.07], [4.9, 9.58, 38.69], [2.52, 11.18, 38.58], [5.07, 12.02, 37.29], [1.57, 12.05, 37.24], [0.07, 10.31, 37.2], [2.47, 11.22, 35.72], [4.89, 9.52, 35.85], [0.2, 10.43, 34.45], [3.94, 10.38, 34.61], [4.92, 11.93, 34.55], [4.58, 9.67, 33.05], [2.58, 6.3, 52.55], [4.97, 7.13, 51.5], [1.62, 7.07, 51.33], [2.43, 8.82, 51.4], [2.5, 6.38, 49.9], [0.01, 8.02, 50.05], [2.61, 8.79, 48.54], [6.32, 8.77, 48.6], [4.89, 7.14, 48.6], [0.08, 7.99, 47.18], [2.48, 6.38, 47.14], [5.02, 7.15, 45.74], [1.52, 7.14, 45.74], [2.5, 8.75, 45.74], [2.48, 6.38, 44.35], [0.08, 7.99, 44.3], [2.62, 8.76, 42.91], [6.32, 8.75, 42.91], [4.9, 7.14, 42.91], [0.08, 7.99, 41.51], [2.48, 6.38, 41.47], [5.02, 7.15, 40.07], [1.52, 7.14, 40.07], [2.5, 8.75, 40.07], [2.47, 6.37, 38.68], [0.08, 7.95, 38.57], [2.6, 8.76, 37.3], [6.29, 8.74, 37.22], [4.84, 7.13, 37.21], [7.17, 7.97, 35.72], [2.43, 6.34, 35.81], [4.86, 7.19, 34.2], [1.45, 7.17, 34.56], [2.37, 8.77, 34.55], [2.14, 6.44, 33.04], [0.18, 12.74, 52.55], [2.57, 13.57, 51.5], [6.43, 13.51, 51.33], [0.03, 15.26, 51.4], [0.1, 12.82, 49.9], [4.81, 14.45, 50.05], [0.21, 15.22, 48.54], [3.92, 15.21, 48.6], [2.49, 13.58, 48.6], [4.88, 14.43, 47.18], [0.08, 12.82, 47.14], [2.62, 13.59, 45.74], [6.32, 13.58, 45.74], [0.1, 15.19, 45.74], [0.08, 12.82, 44.35], [4.88, 14.43, 44.3], [0.22, 15.2, 42.91], [3.92, 15.19, 42.91], [2.5, 13.58, 42.91], [4.88, 14.43, 41.51], [0.08, 12.82, 41.47], [2.62, 13.59, 40.07], [6.32, 13.58, 40.07], [0.1, 15.19, 40.07], [0.15, 12.79, 38.69], [4.94, 14.39, 38.55], [0.27, 15.28, 37.27], [4.04, 15.27, 37.11], [2.56, 13.54, 37.18], [5.0, 14.47, 35.69], [0.15, 12.84, 35.91], [2.82, 13.6, 34.21], [6.55, 13.66, 34.53], [0.24, 15.24, 34.41], [0.4, 12.8, 33.25], [2.58, 15.96, 52.55], [4.97, 16.79, 51.5], [1.62, 16.73, 51.33], [2.43, 18.48, 51.4], [2.5, 16.04, 49.9], [0.01, 17.67, 50.05], [2.61, 18.44, 48.54], [6.32, 18.43, 48.6], [4.89, 16.8, 48.6], [0.08, 17.65, 47.18], [2.48, 16.04, 47.14], [5.02, 16.81, 45.74], [1.52, 16.8, 45.74], [2.5, 18.41, 45.74], [2.48, 16.04, 44.35], [0.08, 17.65, 44.3], [2.62, 18.42, 42.91], [6.32, 18.41, 42.91], [4.9, 16.8, 42.91], [0.08, 17.65, 41.51], [2.48, 16.04, 41.47], [5.02, 16.81, 40.07], [1.52, 16.8, 40.07], [2.5, 18.41, 40.07], [2.5, 16.01, 38.73], [0.11, 17.64, 38.6], [2.6, 18.41, 37.3], [6.32, 18.4, 37.17], [4.94, 16.81, 37.29], [0.01, 17.67, 35.79], [2.54, 16.03, 35.98], [5.36, 16.87, 33.1], [1.86, 16.73, 34.43], [2.35, 18.5, 34.45], [3.05, 16.0, 33.4]], "relaxed_positions_A": [[2.48, 18.68, 8.33], [4.63, 10.37, 8.19], [2.42, 6.29, 8.2], [2.98, 3.97, 8.86], [5.3, 15.63, 8.49], [4.66, 0.6, 8.93], [4.36, 12.81, 8.91], [2.75, 16.02, 9.02], [5.07, 2.86, 7.93], [2.02, 13.69, 8.33], [5.8, 6.84, 10.1], [1.23, 9.59, 10.28], [1.25, 2.77, 10.34], [1.19, 6.95, 10.36], [5.76, 9.68, 10.37], [1.43, 19.25, 10.74], [6.25, 16.29, 10.74], [6.12, 12.7, 10.86], [5.99, 19.05, 10.89], [1.54, 16.51, 11.31], [5.13, 3.63, 12.3], [2.16, 12.81, 12.47], [4.76, 6.54, 12.47], [2.56, 3.28, 12.58], [2.27, 10.16, 12.59], [2.17, 6.09, 12.63], [4.66, 13.39, 12.79], [4.6, 16.05, 12.74], [2.92, 0.42, 12.81], [4.71, 9.37, 12.79], [6.08, 18.99, 14.56], [0.73, 10.05, 14.67], [6.27, 6.39, 14.68], [6.08, 3.75, 14.7], [1.41, 15.77, 14.73], [1.29, 0.53, 14.8], [1.05, 12.89, 14.88], [6.03, 16.11, 14.95], [1.4, 3.17, 14.95], [5.69, 13.27, 15.12], [2.24, 6.83, 16.38], [4.87, 9.61, 16.57], [4.67, 2.9, 16.67], [4.79, 6.97, 16.74], [2.23, 9.67, 16.77], [4.98, 0.01, 16.91], [2.41, 16.63, 16.93], [2.53, 12.55, 17.0], [2.33, 19.27, 17.11], [4.96, 16.49, 17.29], [1.51, 3.61, 18.55], [5.8, 12.83, 18.72], [1.17, 6.45, 18.73], [6.15, 3.23, 18.8], [5.92, 10.19, 18.88], [5.79, 6.12, 18.95], [1.12, 13.41, 18.97], [0.93, 16.05, 18.99], [6.48, 0.39, 19.01], [1.12, 9.34, 19.12], [2.48, 18.99, 20.8], [4.33, 10.05, 20.91], [2.67, 6.39, 20.92], [2.48, 3.75, 20.94], [5.01, 15.77, 20.96], [4.89, 0.53, 21.04], [4.65, 12.89, 21.11], [2.43, 16.11, 21.18], [5.0, 3.17, 21.19], [2.09, 13.27, 21.36], [5.84, 6.83, 22.62], [1.27, 9.61, 22.81], [1.07, 2.9, 22.91], [1.19, 6.97, 22.98], [5.83, 9.67, 23.01], [1.38, 0.01, 23.15], [6.01, 16.63, 23.17], [6.14, 12.55, 23.24], [5.93, 19.27, 23.35], [1.36, 16.49, 23.53], [5.12, 3.61, 24.79], [2.2, 12.83, 24.96], [4.77, 6.45, 24.97], [2.55, 3.23, 25.04], [2.31, 10.19, 25.12], [2.19, 6.12, 25.19], [4.72, 13.41, 25.21], [4.53, 16.05, 25.23], [2.87, 0.39, 25.24], [4.73, 9.34, 25.35], [6.2, 18.9, 26.91], [0.62, 10.04, 27.06], [6.17, 6.43, 27.23], [6.12, 3.79, 27.17], [1.4, 15.7, 27.15], [1.34, 0.55, 27.3], [0.96, 12.85, 27.31], [6.05, 16.08, 27.41], [1.45, 3.19, 27.42], [5.61, 13.25, 27.62], [2.15, 6.89, 29.0], [4.55, 9.72, 29.07], [5.03, 2.82, 29.28], [4.73, 7.07, 29.32], [1.89, 9.64, 29.29], [5.14, 19.31, 29.25], [2.32, 16.62, 29.37], [2.03, 12.49, 29.67], [2.55, 19.26, 29.53], [4.87, 16.38, 29.72], [2.16, 3.54, 30.99], [4.96, 13.16, 31.47], [1.22, 5.94, 31.22], [6.98, 2.64, 31.03], [5.39, 10.59, 31.34], [5.79, 5.88, 31.35], [0.29, 13.54, 31.23], [0.83, 16.04, 31.38], [6.95, 0.04, 31.07], [0.51, 9.37, 31.49], [4.98, 19.19, 52.54], [0.17, 0.7, 51.49], [4.03, 0.64, 51.31], [4.83, 2.39, 51.39], [4.9, 19.26, 49.89], [2.41, 1.59, 50.03], [5.01, 2.36, 48.53], [1.52, 2.34, 48.59], [0.09, 0.71, 48.58], [2.48, 1.56, 47.17], [4.88, 19.27, 47.13], [0.22, 0.72, 45.73], [3.92, 0.71, 45.73], [4.9, 2.32, 45.73], [4.88, 19.27, 44.34], [2.48, 1.56, 44.29], [5.02, 2.33, 42.9], [1.52, 2.32, 42.9], [0.1, 0.71, 42.9], [2.48, 1.56, 41.5], [4.88, 19.27, 41.46], [0.22, 0.72, 40.06], [3.92, 0.71, 40.06], [4.9, 2.32, 40.06], [4.87, 19.26, 38.72], [2.49, 1.56, 38.59], [4.97, 2.32, 37.29], [1.47, 2.29, 37.22], [0.09, 0.74, 37.24], [2.33, 1.57, 35.75], [4.89, 19.3, 35.98], [0.08, 0.7, 34.33], [3.93, 0.63, 34.58], [4.67, 2.4, 34.55], [4.8, 19.25, 33.28], [0.18, 3.09, 52.54], [2.57, 3.92, 51.49], [6.43, 3.86, 51.31], [0.03, 5.61, 51.39], [0.1, 3.17, 49.89], [4.81, 4.8, 50.03], [0.21, 5.57, 48.53], [3.92, 5.56, 48.59], [2.49, 3.93, 48.58], [4.88, 4.78, 47.17], [0.08, 3.17, 47.13], [2.62, 3.94, 45.73], [6.32, 3.93, 45.73], [0.1, 5.54, 45.73], [0.08, 3.17, 44.34], [4.88, 4.78, 44.29], [0.22, 5.55, 42.9], [3.92, 5.54, 42.9], [2.5, 3.93, 42.9], [4.88, 4.78, 41.5], [0.08, 3.17, 41.46], [2.62, 3.94, 40.06], [6.32, 3.93, 40.06], [0.1, 5.54, 40.06], [0.07, 3.17, 38.68], [4.88, 4.77, 38.57], [0.17, 5.53, 37.26], [3.87, 5.53, 37.2], [2.45, 3.94, 37.21], [4.74, 4.82, 35.7], [0.03, 3.15, 35.84], [2.45, 3.93, 34.31], [6.21, 3.9, 34.55], [7.12, 5.56, 34.48], [6.88, 3.09, 33.11], [4.98, 9.53, 52.54], [0.17, 10.36, 51.49], [4.03, 10.3, 51.31], [4.83, 12.05, 51.39], [4.9, 9.61, 49.89], [2.41, 11.24, 50.03], [5.01, 12.01, 48.53], [1.52, 12.0, 48.59], [0.09, 10.37, 48.58], [2.48, 11.22, 47.17], [4.88, 9.61, 47.13], [0.22, 10.38, 45.73], [3.92, 10.36, 45.73], [4.9, 11.98, 45.73], [4.88, 9.61, 44.34], [2.48, 11.22, 44.29], [5.02, 11.99, 42.9], [1.52, 11.97, 42.9], [0.1, 10.37, 42.9], [2.48, 11.22, 41.5], [4.88, 9.61, 41.46], [0.22, 10.38, 40.06], [3.92, 10.36, 40.06], [4.9, 11.98, 40.06], [4.9, 9.58, 38.68], [2.52, 11.19, 38.58], [5.06, 12.04, 37.29], [1.56, 12.05, 37.24], [0.07, 10.32, 37.21], [2.46, 11.23, 35.72], [4.9, 9.53, 35.86], [0.19, 10.42, 34.46], [3.94, 10.38, 34.61], [4.91, 11.94, 34.57], [4.6, 9.68, 33.06], [2.58, 6.31, 52.54], [4.98, 7.14, 51.49], [1.63, 7.08, 51.31], [2.43, 8.83, 51.39], [2.5, 6.39, 49.89], [0.01, 8.02, 50.03], [2.61, 8.79, 48.53], [6.33, 8.78, 48.59], [4.89, 7.15, 48.58], [0.08, 8.0, 47.17], [2.48, 6.39, 47.13], [5.02, 7.16, 45.73], [1.52, 7.15, 45.73], [2.5, 8.76, 45.73], [2.48, 6.39, 44.34], [0.08, 8.0, 44.29], [2.62, 8.77, 42.9], [6.32, 8.76, 42.9], [4.9, 7.15, 42.9], [0.08, 8.0, 41.5], [2.48, 6.39, 41.46], [5.02, 7.16, 40.06], [1.52, 7.15, 40.06], [2.5, 8.76, 40.06], [2.48, 6.38, 38.67], [0.09, 7.96, 38.58], [2.6, 8.77, 37.29], [6.29, 8.75, 37.23], [4.85, 7.14, 37.21], [7.17, 7.98, 35.72], [2.44, 6.35, 35.82], [4.86, 7.2, 34.22], [1.45, 7.17, 34.56], [2.38, 8.77, 34.56], [2.16, 6.44, 33.05], [0.18, 12.75, 52.54], [2.57, 13.58, 51.49], [6.43, 13.52, 51.31], [0.03, 15.27, 51.39], [0.1, 12.83, 49.89], [4.81, 14.46, 50.03], [0.21, 15.23, 48.53], [3.92, 15.22, 48.59], [2.49, 13.59, 48.58], [4.88, 14.44, 47.17], [0.08, 12.83, 47.13], [2.62, 13.6, 45.73], [6.32, 13.58, 45.73], [0.1, 15.2, 45.73], [0.08, 12.83, 44.34], [4.88, 14.44, 44.29], [0.22, 15.21, 42.9], [3.92, 15.19, 42.9], [2.5, 13.59, 42.9], [4.88, 14.44, 41.5], [0.08, 12.83, 41.46], [2.62, 13.6, 40.06], [6.32, 13.58, 40.06], [0.1, 15.2, 40.06], [0.15, 12.79, 38.68], [4.94, 14.4, 38.57], [0.25, 15.28, 37.25], [4.03, 15.27, 37.12], [2.56, 13.55, 37.19], [4.98, 14.48, 35.71], [0.15, 12.84, 35.91], [2.8, 13.61, 34.25], [6.54, 13.63, 34.51], [0.23, 15.22, 34.41], [0.41, 12.78, 33.25], [2.58, 15.97, 52.54], [4.98, 16.8, 51.49], [1.63, 16.74, 51.31], [2.43, 18.49, 51.39], [2.5, 16.05, 49.89], [0.01, 17.68, 50.03], [2.61, 18.45, 48.53], [6.33, 18.44, 48.59], [4.89, 16.81, 48.58], [0.08, 17.66, 47.17], [2.48, 16.05, 47.13], [5.02, 16.82, 45.73], [1.52, 16.8, 45.73], [2.5, 18.42, 45.73], [2.48, 16.05, 44.34], [0.08, 17.66, 44.29], [2.62, 18.43, 42.9], [6.32, 18.41, 42.9], [4.9, 16.81, 42.9], [0.08, 17.66, 41.5], [2.48, 16.05, 41.46], [5.02, 16.82, 40.06], [1.52, 16.8, 40.06], [2.5, 18.42, 40.06], [2.5, 16.02, 38.72], [0.12, 17.65, 38.6], [2.6, 18.42, 37.28], [6.32, 18.41, 37.15], [4.94, 16.82, 37.29], [0.02, 17.68, 35.77], [2.53, 16.03, 35.99], [5.37, 16.86, 33.09], [1.86, 16.74, 34.43], [2.38, 18.5, 34.46], [3.07, 16.0, 33.43]], "largest_force_eV_per_A": 0.029}, "notes_on_the_results": {"warnings": ["In the slab of BaTiO₃, the elements' potentials have shifted from the bulk's by amounts that differ by 0.33 eV, and their mean places its edges.", "BaTiO₃'s bare levels, and so the dipole, are those of its partly filled plane, and may be far from a real surface's. So may the line-up, where the crystals hardly bond.", "The joined cell has rearranged, moving an atom of Ba in BaTiO₃ by 1.3 Å, and another search could end elsewhere."]}, "run_times": ["structure search with the learned potential PET-MAD and D3 (330 atoms): 1,633 s on 16 vCPUs (AMD EPYC).", "r²SCAN+rVV10 potentials and edges of a bulk crystal in our DFT code, 2 runs (5 to 30 atoms): 8 to 32 s each on 16 vCPUs (AMD EPYC, Intel Xeon).", "HSE06 band edges of a bulk crystal in our DFT code (30 atoms): 81 s on 60 vCPUs (Intel Xeon).", "HSE06 band edges of a bulk crystal in our DFT code (5 atoms): 6 s on 16 vCPUs (AMD EPYC).", "r²SCAN+rVV10 relaxation of a slab in our DFT code (330 atoms): 3,116 s on 60 vCPUs (Intel Xeon).", "r²SCAN+rVV10 single point of a slab in our DFT code (330 atoms): 846 s on 60 vCPUs (AMD EPYC).", "r²SCAN+rVV10 relaxation of a slab in our DFT code, 2 runs (120 to 210 atoms): 345 to 384 s each on 16 vCPUs (AMD EPYC).", "r²SCAN+rVV10 single point of a slab in our DFT code, 2 runs (120 to 210 atoms): 291 to 386 s each on 16 vCPUs (AMD EPYC)."]}